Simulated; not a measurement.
{"formula": "Y5CuGa4", "space_group": "P4/mmm", "property": "plasma frequency and Fermi velocity", "method": {"name": "r²SCAN", "program": "The DFT code and BoltzTraP2 26.3.1", "known_error": "In our tests on 28 metals, its plasma frequencies missed the measured ones by 13% in the median and were mostly too high, most of all in the magnets Fe and FeSn, at 1.7 and 2.6 times the measured."}, "notes": ["BoltzTraP2 interpolated the bands from 264 irreducible k-points. The sums over the Fermi surface are at 300 K, without spin–orbit coupling. The plasma frequency is Drude's, unscreened. All electrons are taken to have one mean free path λ, which isn't calculated. Correlations that make electrons heavier are left out."], "values": {"plasma_frequency_eV": 3.17, "rms_fermi_velocity_1e5_m_per_s": 3.72, "resistivity_times_mean_free_path_1e-16_ohm_m2": 22.7, "lowest_plasma_frequency_eV": 2.42, "highest_plasma_frequency_eV": 3.48, "resistivity_times_mean_free_path_along_best_axis_1e-16_ohm_m2": 18.6, "resistivity_times_mean_free_path_along_worst_axis_1e-16_ohm_m2": 40.3}, "structure": {"cell": {"a": 3.535, "c": 17.887}, "sites": [["Y", "1a", 0, 0, 0], ["Y", "2g", 0, 0, 0.2022], ["Y", "2g", 0, 0, 0.4049], ["Cu", "1d", 0.5, 0.5, 0.5], ["Ga", "2h", 0.5, 0.5, 0.1007], ["Ga", "2h", 0.5, 0.5, 0.3043]], "relaxed_in": "r²SCAN", "starting_structure": "a guess, made by putting other elements into a known structure and scaling its cell"}, "ground_state": {"method": "r²SCAN", "program": "dft", "energy_above_hull_meV_per_atom": 99, "magnetic_order": "none"}, "notes_on_the_results": {"notes": ["The plasma frequency is 3.48 eV in the ab plane and 2.42 along c, with a root mean square of 3.17. On their own k-mesh, these sums have 0.62 states per eV and atom at the Fermi level.", "The resistivity times λ is 18.6 × 10⁻¹⁶ Ω m² in the ab plane and 40.3 along c, with a harmonic mean of 22.7."]}, "run_times": {"this_property": ["r²SCAN single point with band energies (10 atoms, 256 k-points, bands at 56 k-points): 18 s on 4 vCPUs (AMD EPYC).", "r²SCAN single point with band energies, 4 runs (10 atoms, 256 k-points): from 12 s (bands at 112 k-points) to 14 s (bands at 320 k-points) on 16 vCPUs (AMD EPYC), summing to 51 s.", "BoltzTraP2, band interpolation and Boltzmann transport, 3 runs (10 atoms): from 5 s (9 bands, 56 irreducible k-points) to 7 s (10 bands, 264 irreducible k-points) on 4 vCPUs (AMD EPYC), summing to 17 s.", "Together these used 16 vCPU-minutes."]}}